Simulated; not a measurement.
{"material": "I4/mmm Y₂BiO₂(101) on P4/mmm K₂PdCl₄(100)", "family": "metals on semiconductors and insulators", "design": {"substrate": "K2PdCl4", "film": "Y2BiO2", "fit": 1}, "method": "One abrupt interface between two stoichiometric slabs in vacuum, at 0 K, with the film strained to the substrate. Indices are on the axes of each space group's standard setting. Each crystal was relaxed beforehand in r²SCAN+rVV10 in VASP. The learned potential PET-MAD ranked its faces and endings, and with D3 chose the arrangement, and but for magnetic metals and some other magnets set the film's thinning and inner displacements and each slab's far face, which DFT holds as they are. r²SCAN+rVV10 in our DFT code (PAW, 480 eV, dipole correction) relaxed up to 6 Å on each side of the interface, and the same atoms of each slab alone, for up to three pairs of endings. The values are those of the pair with the highest work of separation less the cost of its two cuts, which is the potential's less what the bare slabs gain in DFT. Band edges are those of the unstrained bulk crystals in HSE06, plus any spin–orbit shift from r²SCAN in VASP, lined up by the atoms' potentials in each slab's middle, and followed to the interface along any field there.", "check_against_measurements": {"summary": "The barriers were compared with published measurements on 249 pairs, whatever face was measured and with a pair's two barriers related by its measured gap, and were 0.45 eV off for electrons and 0.53 for holes (root mean square), with the largest misses on wide gaps. Their differences between two substrates under one metal beat predicting none, though for electrons only narrowly without the gaps of over 5 eV, but those between two metals on one substrate didn't: they were 0.44 eV off against 0.38, though 70% of those measured at 0.2 eV or more had the right sign. The works were compared with those of 62 pairs, mostly from liquid drops on ceramics or glass and then raised by 28% (the median by which the solid metals' calculated surface energies exceed their liquids' measured surface tensions), and were 0.76 J/m² too high on average, most of all on nitrides, SiC and diamond, and their differences were worse than predicting none (1.04 against 0.54 J/m²). The dipole is unchecked. Where two metals' barriers were calculated to differ by 0.65 eV or more, the measured difference was typically a third of that, so a ranking of metals is the calculation's, and may not hold in real contacts. The 25 electron barriers that were calculated at 0.6 eV or less, with 1.5 eV or more for holes, were 0.5 eV too low on average. About a fifth of the library was added after this comparison: most of its magnets, ordered alloys and semimetals, every crystal of over 24 atoms, and those with Pr, Nd or a noble gas. Eleven electron barriers with those metals, seven of them Cr's, were then 0.77 eV off, or 0.43 without Cr on BN, which was 2.2 eV too low. Three more were stopped unfinished.", "properties": {"electron barrier": {"bar": "missed, with an error in a change of substrate of 0.63 eV, against a bar of 0.40 and 1.31 for predicting no change", "least_change_taken_as_resolved": "0.65 eV"}, "hole barrier": {"bar": "missed, with an error in a change of substrate of 0.80 eV, against a bar of 0.40 and 1.71 for predicting no change", "least_change_taken_as_resolved": "0.8 eV"}}, "failed": {"a barrier's change between two metals on one substrate": "an error of 0.44 eV, against a bar of 0.40 and 0.38 for predicting no change", "work of separation": "an error in a change of 1.04 J/m², against a bar of 0.45 and 0.54 for predicting no change"}}, "known_limit": "Against measurements of liquid metals on crystals with a gap, this method's works of separation did worse than predicting no change. They are those of ideal, clean faces, and can be many times the measured ones, above all on diamond, SiC and nitrides.", "warnings": ["Nothing tests how far the two crystals would react in time, or whether this interface could be grown. Other faces, endings or oxygen contents can give very different values."], "caution": "Some of these results are doubtful; see the notes after them.", "substrate": {"formula": "K2PdCl4", "space_group": "P4/mmm", "lattice_lengths_A": [7.004, 7.004, 4.011], "face": "(100)", "cells_in_the_ending": 2, "outer_planes_before_relaxing": "K, Cl₄ at 1.9 Å", "on_the_relaxed_bare_face": "each element's outermost atom lies at a depth of 0.0 Å for K, 1.5 Å for Cl and 3.1 Å for Pd", "hse06_gap_eV": 3.05, "r2scan_rvv10_gap_without_spin_orbit_coupling_eV": 1.65, "spin_orbit_coupling_included": true, "bare_ionisation_energy_eV": 5.45, "bare_electron_affinity_eV": 2.4}, "film": {"formula": "Y2BiO2", "space_group": "I4/mmm", "lattice_lengths_A": [3.855, 3.855, 13.401], "face": "(101)", "cells_in_the_ending": 1, "outer_planes_before_relaxing": "Y, O at 0.3 Å, Bi at 1.2 Å, O at 2.2 Å", "on_the_relaxed_bare_face": "each element's outermost atom lies at a depth of 0.0 Å for O, 0.1 Å for Y and 1.3 Å for Bi", "note": "The lattice lengths are the unstrained crystal's, and the bare levels the strained film's.", "bare_work_function_eV": 2.55}, "fit": "4 cells of Y₂BiO₂(101) on 4 of K₂PdCl₄(100), with [010] along [001], in 112.4 Å² and 164 atoms; the film is strained by +4.0% and +0.5% in the plane and −2.8% along its normal", "values": {"electron_barrier_eV": 0.83, "hole_barrier_eV": 2.22, "work_of_separation_J_per_m2": 0.82, "shortest_distance_across_A": 2.69, "interface_dipole_eV": -0.68}, "standard_errors": {}, "definitions": {"electron_barrier_eV": "The substrate's conduction edge less the Fermi level.", "hole_barrier_eV": "The Fermi level less the substrate's valence edge.", "work_of_separation_J_per_m2": "The energy to part the interface into two relaxed slabs, with the film still strained.", "shortest_distance_across_A": "The shortest distance between an atom of the substrate and one of the film.", "interface_dipole_eV": "How far joining raises the film's levels against the substrate's, from where a common vacuum level puts them."}, "search": ["the learned potential PET-MAD, with D3's dispersion, relaxed 30 placings of 3 pairs of endings, and has a work of separation of 1.02 J/m² for this one", "K₂PdCl₄(100) is made neutral by a partly filled outer plane, and ends, before relaxing and in 2 cells of its face, in K, Cl₄ at 1.9 Å", "Y₂BiO₂ ends, before relaxing and in one cell of its face, in Y, O at 0.3 Å, Bi at 1.2 Å, O at 2.2 Å"], "other_endings": ["in the same DFT with Y₂BiO₂ ending in O, Y at 0.3 Å, Y at 1.5 Å, O at 1.9 Å, which ranks 0.18 J/m² behind: electron barrier 0.87 eV, hole barrier 2.18 eV, dipole −0.98 eV and work of separation 0.56 J/m², with a bare work function of 2.29 eV for Y₂BiO₂ and Y–Cl nearest across (its joined cell's furthest atom, of Bi, moved 1.93 Å; less sure, for a rearranged joined cell)", "in the same DFT with Y₂BiO₂ ending in Bi, O at 0.9 Å, Y at 1.2 Å, Y at 2.5 Å, which ranks 0.31 J/m² behind: electron barrier 0.66 eV, hole barrier 2.39 eV, dipole +0.83 eV and work of separation 0.43 J/m², with a bare work function of 3.89 eV for Y₂BiO₂ and O–K nearest across (its joined cell's furthest atom, of Y, moved 1.20 Å; less sure, for a rearranged joined cell)"], "bonding": "shortest distance across 2.69 Å (O–K, the film's atom first); contacts within 1.17 times their covalent radii and 0.7 Å of both atoms' shortest: O–K 1.8 per nm² at 2.69–2.70 Å, Y–Cl 10.7 per nm² at 2.70–3.38 Å", "structure": {"cell_A": [[-8.022, 0.0, 0.0], [0.0, -14.009, 0.0], [0.0, 0.0, 48.0]], "symbols": "K Cl Cl Cl Cl K Pd K Pd Cl Cl Cl Cl K K Cl Cl Cl Cl K Pd K Pd Cl Cl Cl Cl K K Cl Cl Cl Cl K Pd K Pd Cl Cl Cl Cl K K Cl Cl Cl Cl K Pd K Pd Cl Cl Cl Cl K K Cl Cl Cl Cl K Pd K Pd Cl Cl Cl Cl K K Cl Cl Cl Cl K Pd K Pd Cl Cl Cl Cl K Y O Bi O Y Y O Bi O Y Y O Bi O Y Y O Bi O Y Y O Bi O Y Y O Bi O Y Y O Bi O Y Y O Bi O Y Y O Bi O Y Y O Bi O Y Y O Bi O Y Y O Bi O Y Y O Bi O Y Y O Bi O Y Y O Bi O Y Y O Bi O Y", "substrate_atoms": 84, "positions_from_the_learned_potential_A": [[-2.01, -7.0, 6.92], [-0.01, -1.66, 8.41], [-0.0, -5.35, 8.41], [-4.02, -1.65, 8.4], [-4.01, -5.34, 8.41], [-2.01, -3.5, 10.1], [-8.01, -7.0, 10.03], [-6.02, -3.5, 10.02], [-4.02, -7.0, 10.03], [-8.01, -5.37, 11.68], [-8.01, -1.64, 11.68], [-4.03, -5.37, 11.68], [-4.03, -1.64, 11.68], [-2.01, -7.0, 13.53], [-6.02, -7.0, 13.53], [0.0, -1.64, 15.4], [0.0, -5.37, 15.4], [-4.01, -1.64, 15.4], [-4.01, -5.37, 15.4], [-2.01, -3.5, 17.03], [0.0, -7.0, 17.03], [-6.02, -3.5, 17.03], [-4.01, -7.0, 17.03], [0.0, -5.37, 18.67], [0.0, -1.64, 18.67], [-4.01, -5.37, 18.67], [-4.01, -1.64, 18.67], [-2.01, -7.0, 20.54], [-6.02, -7.0, 20.54], [-0.24, -1.72, 22.39], [-0.19, -5.51, 22.63], [-4.18, -1.68, 22.35], [-4.22, -5.56, 22.67], [-2.29, -3.58, 23.61], [-7.78, -7.19, 24.22], [-6.26, -3.54, 23.59], [-3.42, -7.16, 24.2], [-7.31, -5.5, 26.06], [-0.98, -2.01, 25.73], [-3.17, -5.49, 26.08], [-4.58, -2.13, 25.66], [-5.2, -7.6, 26.86], [-2.01, -14.01, 6.92], [-0.01, -8.66, 8.41], [-0.0, -12.35, 8.41], [-4.02, -8.66, 8.4], [-4.01, -12.35, 8.41], [-2.01, -10.5, 10.1], [-8.01, -14.01, 10.03], [-6.02, -10.5, 10.02], [-4.02, -14.01, 10.03], [-8.01, -12.37, 11.68], [-8.01, -8.64, 11.68], [-4.03, -12.37, 11.68], [-4.03, -8.64, 11.68], [-2.01, 0.0, 13.53], [-6.02, 0.0, 13.53], [0.0, -8.64, 15.4], [0.0, -12.37, 15.4], [-4.01, -8.64, 15.4], [-4.01, -12.37, 15.4], [-2.01, -10.51, 17.03], [0.0, 0.0, 17.03], [-6.02, -10.51, 17.03], [-4.01, 0.0, 17.03], [0.0, -12.37, 18.67], [0.0, -8.64, 18.67], [-4.01, -12.37, 18.67], [-4.01, -8.64, 18.67], [-2.01, 0.0, 20.54], [-6.02, 0.0, 20.54], [-7.87, -8.68, 22.37], [-7.83, -12.55, 22.61], [-3.76, -8.72, 22.43], [-3.81, -12.51, 22.6], [-1.72, -10.61, 23.62], [-0.51, -0.17, 24.18], [-5.78, -10.57, 23.55], [-4.19, -0.18, 24.2], [-0.72, -12.5, 26.07], [-7.34, -9.13, 25.66], [-4.62, -12.49, 26.05], [-2.87, -8.97, 25.77], [-6.72, -0.6, 26.87], [-0.94, -11.86, 41.02], [-2.95, -12.75, 41.08], [-2.96, -9.38, 39.74], [-0.94, -12.76, 39.15], [-0.94, -6.75, 39.01], [-0.95, -11.23, 37.52], [-2.95, -12.31, 37.33], [-2.95, -8.59, 36.38], [-0.94, -11.87, 35.46], [-2.95, -12.89, 35.17], [-0.95, -10.22, 33.98], [-2.95, -11.24, 33.7], [-2.95, -7.56, 32.8], [-0.96, -10.79, 31.84], [-2.97, -11.8, 31.57], [-0.98, -9.4, 30.13], [-3.02, -10.37, 29.91], [-2.87, -6.76, 29.77], [-1.0, -10.16, 28.13], [-3.02, -10.84, 27.75], [-2.95, -4.86, 41.02], [-4.96, -5.75, 41.08], [-4.96, -2.37, 39.74], [-2.95, -5.75, 39.15], [-2.95, -13.75, 39.01], [-2.95, -4.22, 37.52], [-4.96, -5.31, 37.33], [-4.96, -1.59, 36.38], [-2.95, -4.87, 35.46], [-4.95, -5.89, 35.17], [-2.95, -3.22, 33.98], [-4.96, -4.24, 33.7], [-4.95, -0.55, 32.8], [-2.94, -3.78, 31.84], [-4.94, -4.84, 31.57], [-2.92, -2.39, 30.13], [-4.94, -3.4, 29.92], [-4.82, -13.75, 29.75], [-2.9, -3.15, 28.13], [-4.88, -3.85, 27.77], [-4.95, -11.86, 41.02], [-6.96, -12.75, 41.08], [-6.97, -9.38, 39.74], [-4.95, -12.76, 39.15], [-4.96, -6.75, 39.01], [-4.96, -11.23, 37.52], [-6.96, -12.31, 37.33], [-6.97, -8.59, 36.38], [-4.96, -11.87, 35.46], [-6.96, -12.89, 35.17], [-4.96, -10.22, 33.98], [-6.96, -11.24, 33.7], [-6.97, -7.56, 32.8], [-4.98, -10.77, 31.85], [-6.97, -11.84, 31.57], [-5.0, -9.34, 30.16], [-6.98, -10.4, 29.92], [-7.1, -6.75, 29.75], [-5.03, -9.97, 28.06], [-7.04, -10.85, 27.77], [-6.96, -4.86, 41.02], [-0.94, -5.75, 41.08], [-0.95, -2.37, 39.74], [-6.96, -5.75, 39.15], [-6.96, -13.75, 39.01], [-6.96, -4.22, 37.52], [-0.94, -5.31, 37.33], [-0.95, -1.59, 36.38], [-6.96, -4.87, 35.46], [-0.94, -5.89, 35.17], [-6.96, -3.22, 33.98], [-0.95, -4.24, 33.7], [-0.94, -0.56, 32.8], [-6.94, -3.77, 31.85], [-0.92, -4.79, 31.58], [-6.92, -2.34, 30.16], [-0.88, -3.36, 29.91], [-1.02, -13.77, 29.76], [-6.89, -2.97, 28.07], [-0.88, -3.84, 27.75]], "relaxed_positions_A": [[-2.01, -7.0, 6.92], [-0.01, -1.66, 8.41], [-0.0, -5.35, 8.41], [-4.02, -1.65, 8.4], [-4.01, -5.34, 8.41], [-2.01, -3.5, 10.1], [-8.01, -7.0, 10.03], [-6.02, -3.5, 10.02], [-4.02, -7.0, 10.03], [-8.01, -5.37, 11.68], [-8.01, -1.64, 11.68], [-4.03, -5.37, 11.68], [-4.03, -1.64, 11.68], [-2.01, -7.0, 13.53], [-6.02, -7.0, 13.53], [0.0, -1.64, 15.4], [0.0, -5.37, 15.4], [-4.01, -1.64, 15.4], [-4.01, -5.37, 15.4], [-2.01, -3.5, 17.03], [0.0, -7.0, 17.03], [-6.02, -3.5, 17.03], [-4.01, -7.0, 17.03], [0.0, -5.37, 18.67], [0.0, -1.64, 18.67], [-4.01, -5.37, 18.67], [-4.01, -1.64, 18.67], [-2.01, -7.0, 20.54], [-6.02, -7.0, 20.54], [-0.25, -1.73, 22.35], [-0.21, -5.49, 22.58], [-4.2, -1.7, 22.3], [-4.24, -5.53, 22.62], [-2.31, -3.58, 23.59], [-7.78, -7.19, 24.16], [-6.29, -3.53, 23.61], [-3.42, -7.15, 24.16], [-7.29, -5.49, 26.08], [-1.0, -2.03, 25.71], [-3.14, -5.48, 26.12], [-4.55, -2.14, 25.63], [-5.21, -7.61, 26.79], [-2.01, -14.01, 6.92], [-0.01, -8.66, 8.41], [-0.0, -12.35, 8.41], [-4.02, -8.66, 8.4], [-4.01, -12.35, 8.41], [-2.01, -10.5, 10.1], [-8.01, -14.01, 10.03], [-6.02, -10.5, 10.02], [-4.02, -14.01, 10.03], [-8.01, -12.37, 11.68], [-8.01, -8.64, 11.68], [-4.03, -12.37, 11.68], [-4.03, -8.64, 11.68], [-2.01, 0.0, 13.53], [-6.02, 0.0, 13.53], [0.0, -8.64, 15.4], [0.0, -12.37, 15.4], [-4.01, -8.64, 15.4], [-4.01, -12.37, 15.4], [-2.01, -10.51, 17.03], [0.0, 0.0, 17.03], [-6.02, -10.51, 17.03], [-4.01, 0.0, 17.03], [0.0, -12.37, 18.67], [0.0, -8.64, 18.67], [-4.01, -12.37, 18.67], [-4.01, -8.64, 18.67], [-2.01, 0.0, 20.54], [-6.02, 0.0, 20.54], [-7.84, -8.71, 22.31], [-7.81, -12.53, 22.58], [-3.74, -8.73, 22.39], [-3.79, -12.49, 22.55], [-1.7, -10.6, 23.6], [-0.53, -0.16, 24.14], [-5.75, -10.56, 23.56], [-4.21, -0.18, 24.15], [-0.78, -12.49, 26.11], [-7.38, -9.15, 25.63], [-4.66, -12.46, 26.07], [-2.86, -8.98, 25.75], [-6.73, -0.6, 26.79], [-0.94, -11.88, 41.05], [-2.95, -12.77, 41.1], [-2.96, -9.39, 39.76], [-0.94, -12.77, 39.17], [-0.95, -6.76, 39.03], [-0.95, -11.24, 37.54], [-2.95, -12.33, 37.35], [-2.96, -8.61, 36.4], [-0.95, -11.89, 35.48], [-2.95, -12.91, 35.2], [-0.95, -10.24, 34.0], [-2.95, -11.26, 33.72], [-2.98, -7.56, 32.74], [-0.96, -10.79, 31.87], [-2.97, -11.82, 31.6], [-0.99, -9.42, 30.14], [-3.01, -10.43, 29.91], [-2.95, -6.79, 29.77], [-1.0, -10.13, 28.13], [-3.01, -10.82, 27.72], [-2.95, -4.87, 41.05], [-4.96, -5.76, 41.1], [-4.96, -2.39, 39.76], [-2.95, -5.77, 39.17], [-2.95, -13.77, 39.03], [-2.95, -4.24, 37.54], [-4.96, -5.32, 37.35], [-4.96, -1.6, 36.4], [-2.95, -4.88, 35.48], [-4.96, -5.9, 35.2], [-2.95, -3.23, 34.0], [-4.96, -4.25, 33.72], [-4.97, -0.56, 32.75], [-2.93, -3.79, 31.87], [-4.94, -4.82, 31.6], [-2.91, -2.41, 30.14], [-4.93, -3.42, 29.92], [-4.92, -13.78, 29.78], [-2.89, -3.12, 28.13], [-4.87, -3.82, 27.75], [-4.96, -11.88, 41.05], [-6.96, -12.77, 41.1], [-6.97, -9.39, 39.76], [-4.96, -12.77, 39.17], [-4.96, -6.76, 39.03], [-4.96, -11.24, 37.54], [-6.96, -12.33, 37.35], [-6.97, -8.61, 36.4], [-4.96, -11.89, 35.48], [-6.96, -12.91, 35.2], [-4.96, -10.24, 34.0], [-6.96, -11.26, 33.72], [-6.95, -7.56, 32.76], [-4.97, -10.8, 31.87], [-6.98, -11.83, 31.6], [-4.99, -9.41, 30.15], [-6.99, -10.42, 29.92], [-7.0, -6.78, 29.79], [-5.03, -9.98, 28.05], [-7.05, -10.83, 27.74], [-6.96, -4.87, 41.05], [-0.95, -5.76, 41.1], [-0.95, -2.39, 39.76], [-6.96, -5.77, 39.17], [-6.96, -13.77, 39.03], [-6.96, -4.24, 37.54], [-0.95, -5.32, 37.35], [-0.95, -1.6, 36.4], [-6.96, -4.88, 35.48], [-0.94, -5.9, 35.2], [-6.96, -3.23, 34.0], [-0.95, -4.25, 33.72], [-0.92, -0.56, 32.74], [-6.95, -3.79, 31.87], [-0.93, -4.82, 31.6], [-6.93, -2.41, 30.15], [-0.89, -3.43, 29.91], [-0.95, -13.79, 29.77], [-6.9, -2.98, 28.05], [-0.89, -3.83, 27.72]], "largest_force_eV_per_A": 0.038}, "notes_on_the_results": {"warnings": ["K₂PdCl₄'s bare levels, and so the dipole, are those of its partly filled plane, and may be far from a real surface's. So may the line-up, where the crystals hardly bond.", "The joined cell has rearranged, moving an atom of K in K₂PdCl₄ by 1.3 Å, and another search could end elsewhere."]}, "run_times": ["structure search with the learned potential PET-MAD and D3 (164 atoms): 240 s on 16 vCPUs (AMD EPYC).", "r²SCAN+rVV10 potentials and edges of a bulk crystal in our DFT code (7 atoms): 6 s on 16 vCPUs (Intel Xeon).", "HSE06 band edges of a bulk crystal in our DFT code (7 atoms): 6 s on 16 vCPUs (AMD EPYC).", "r²SCAN+rVV10 relaxation of a slab in our DFT code, 7 runs (80 to 164 atoms): 36 to 1,285 s each on 16 vCPUs (AMD EPYC, Intel Xeon).", "r²SCAN+rVV10 single point of a slab in our DFT code, 7 runs (80 to 164 atoms): 24 to 411 s each on 16 vCPUs (AMD EPYC, Intel Xeon)."]}